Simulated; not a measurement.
{"series": "Reactions of Ru(EtCp)(dmpd), by its Ru–dmpd, at models of a dielectric's sites", "what_changes": "the site", "about": "These values are gathered from the members' own records, and the series may have further members that aren't given here. A pair of members is compared in the methods that have both. The methods disagree on it if two put it in opposite orders, each by more than any stated margin, and it's otherwise too close to tell if one is within that margin. Signs are counted likewise. A percentage is null where the mean size is within the margin. Agreement between methods doesn't show that they're right.", "quantities": [{"quantity": "the reaction's enthalpy at 298 K, in kJ/mol", "methods_and_checks": ["Single points in def2-TZVPD in PySCF, on ωB97X-D3(BJ) structures (or in a few cases ωB97X-V's) that the learned potential OrbMol-v2 proposed, with harmonic thermal terms. Each is one reaction of free molecules in the gas, which was listed by rule, and the pair may react faster in another way. Against measurements on small molecules, ωB97M-V missed three of our five marks. Its reaction enthalpies are off by 7 kJ/mol on average (8%) in 27 cases with no transition metal, which passed, and by 20 (24%) in 14 with one, which missed. Its 16 rates of abstraction are off threefold on average, which passed. Its 12 other rates are off twentyfold, and their changes between like cases by 106%, which missed. The worst are its only two of transition metals: Ti(NMe2)4 with NH3 is ten million times too slow, for no known reason, and Fe(CO)4 with H2, which changes spin, 20,000 times too fast. Its 20 activation energies are off by 7 kJ/mol (42%), which missed. In that order CCSD(T), which lacks that Ti case, is off by 6%, 16%, elevenfold, eightfold and 21%. Four more cases have no calculated rate. Nearly all the rates are of silanes and germanes, and none is of Mo, W, Ru, Rh or Ir, nor of an exchange between centres, a silylation, an addition to an oxo or a transfer of O. The second reactant is a small molecule that stands for one site of a surface, and its other groups only cap the bonds that would go on into the solid. It's free in the gas, so it lacks the solid's stiffness, crowding and neighbouring sites, and a cap that bends round and binds can set a value or a trend. Each molecule is taken as a monomer, though some dimerise, as many of Al's do. No site's model was checked against a measurement on a surface. So a small difference between two sites may be chance."], "members": [{"member": "a hydride on nitride (silicon nitride, as SiH(NH2)3), at its Si–H: Ru(EtCp)(dmpd) + SiH(NH2)3 → RuH(EtCp) + Si(NH2)3(CH(C(CH2)(CH3))2) (dmpd is 2,4-dimethylpentadienyl, C7H11) (EtCp is ethylcyclopentadienyl, C7H9)", "note": "Its own record has doubts.", "ωB97M-V": 282.7, "PW6B95-D3(BJ)": 292.8, "PBE0-D3(BJ)": 294.6, "r²SCAN-D4": 303.9}, {"member": "a phenolic hydroxyl (an oxidised carbon mask, or a resist, as C6H5OH), at its H–OC6H5: Ru(EtCp)(dmpd) + C6H5OH → Ru(OC6H5)(EtCp) + Hdmpd (dmpd is 2,4-dimethylpentadienyl, C7H11) (EtCp is ethylcyclopentadienyl, C7H9)", "note": "In the product the new group has bent back and binds the metal again (Ru–C 2.29 Å, order 0.21; Ru–C 2.29 Å, order 0.36), which lowers its enthalpy and entropy. A surface may not allow that, unless it's by a neighbouring group of the site itself. Its own record has other doubts.", "ωB97M-V": 141.0, "PW6B95-D3(BJ)": 135.5, "PBE0-D3(BJ)": 145.8, "r²SCAN-D4": 135.2}, {"member": "a silanol on nitride (silicon nitride, as Si(OH)(NH2)3), at its H–OSi(NH2)3: Ru(EtCp)(dmpd) + Si(OH)(NH2)3 → Ru(OSi(NH2)3)(EtCp) + Hdmpd (dmpd is 2,4-dimethylpentadienyl, C7H11) (EtCp is ethylcyclopentadienyl, C7H9)", "note": "In the product the new group has bent back and binds the metal again (Ru–N 2.20 Å, order 0.39), which lowers its enthalpy and entropy. A surface may not allow that, unless it's by a neighbouring group of the site itself. Its own record has other doubts.", "ωB97M-V": 114.0, "PW6B95-D3(BJ)": 112.0, "PBE0-D3(BJ)": 122.0, "r²SCAN-D4": 116.9}, {"member": "a silanol, in a model with no Si–H (silica, as Si(OH)4), at its H–OSi(OH)3: Ru(EtCp)(dmpd) + Si(OH)4 → Ru(OSi(OH)3)(EtCp) + Hdmpd (dmpd is 2,4-dimethylpentadienyl, C7H11) (EtCp is ethylcyclopentadienyl, C7H9)", "note": "In the product the new group has bent back and binds the metal again (Ru–O 2.21 Å, order 0.24), which lowers its enthalpy and entropy. A surface may not allow that, unless it's by a neighbouring group of the site itself. Its own record has other doubts.", "ωB97M-V": 142.0, "PW6B95-D3(BJ)": 140.0, "PBE0-D3(BJ)": 154.5, "r²SCAN-D4": 146.9}, {"member": "an amino group (silicon nitride, as Si(NH2)4), at its H–NHSi(NH2)3: Ru(EtCp)(dmpd) + Si(NH2)4 → Ru(NHSi(NH2)3)(EtCp) + Hdmpd (dmpd is 2,4-dimethylpentadienyl, C7H11) (EtCp is ethylcyclopentadienyl, C7H9)", "note": "In the product the new group has bent back and binds the metal again (Ru–N 2.21 Å, order 0.38), which lowers its enthalpy and entropy. A surface may not allow that, unless it's by a neighbouring group of the site itself.", "ωB97M-V": 122.5, "PW6B95-D3(BJ)": 119.9, "PBE0-D3(BJ)": 126.4, "r²SCAN-D4": 126.1}, {"member": "an amino group (silicon nitride, as Si(NH2)4), at its Si–NH2: Ru(EtCp)(dmpd) + Si(NH2)4 → Ru(EtCp)(NH2) + Si(NH2)3(CH(C(CH2)(CH3))2) (dmpd is 2,4-dimethylpentadienyl, C7H11) (EtCp is ethylcyclopentadienyl, C7H9)", "ωB97M-V": 291.2, "PW6B95-D3(BJ)": 292.3, "PBE0-D3(BJ)": 294.1, "r²SCAN-D4": 298.9}], "agreement": {"margin": 4.0, "all methods": {"on_each_member's_sign": {"agree": 6, "disagree": 0}, "on_each_pair's_order": {"agree": 13, "disagree": 1, "too_close_to_tell": 1}}, "PW6B95-D3(BJ) against ωB97M-V": {"on_each_member's_sign": {"agree": 6, "disagree": 0}, "on_each_pair's_order": {"agree": 13, "disagree": 0, "too_close_to_tell": 2}, "mean_difference": -0.15, "mean_absolute_difference_as_percent_of_the_mean_size": 2.1, "mean_absolute_difference_in_changes_between_members_as_percent_of_their_mean_size": 6.5}, "PBE0-D3(BJ) against ωB97M-V": {"on_each_member's_sign": {"agree": 6, "disagree": 0}, "on_each_pair's_order": {"agree": 13, "disagree": 0, "too_close_to_tell": 2}, "mean_difference": 7.33, "mean_absolute_difference_as_percent_of_the_mean_size": 4.0, "mean_absolute_difference_in_changes_between_members_as_percent_of_their_mean_size": 5.5}, "r²SCAN-D4 against ωB97M-V": {"on_each_member's_sign": {"agree": 6, "disagree": 0}, "on_each_pair's_order": {"agree": 13, "disagree": 1, "too_close_to_tell": 1}, "mean_difference": 5.75, "mean_absolute_difference_as_percent_of_the_mean_size": 4.2, "mean_absolute_difference_in_changes_between_members_as_percent_of_their_mean_size": 11.0}}}, {"quantity": "the enthalpy of the fastest path's highest saddle over the free reactants at 298 K, in kJ/mol", "methods_and_checks": ["Single points in def2-TZVPD in PySCF, on ωB97X-D3(BJ) structures (or in a few cases ωB97X-V's) that the learned potential OrbMol-v2 proposed, with harmonic thermal terms. Each is one reaction of free molecules in the gas, which was listed by rule, and the pair may react faster in another way. Against measurements on small molecules, ωB97M-V missed three of our five marks. Its reaction enthalpies are off by 7 kJ/mol on average (8%) in 27 cases with no transition metal, which passed, and by 20 (24%) in 14 with one, which missed. Its 16 rates of abstraction are off threefold on average, which passed. Its 12 other rates are off twentyfold, and their changes between like cases by 106%, which missed. The worst are its only two of transition metals: Ti(NMe2)4 with NH3 is ten million times too slow, for no known reason, and Fe(CO)4 with H2, which changes spin, 20,000 times too fast. Its 20 activation energies are off by 7 kJ/mol (42%), which missed. In that order CCSD(T), which lacks that Ti case, is off by 6%, 16%, elevenfold, eightfold and 21%. Four more cases have no calculated rate. Nearly all the rates are of silanes and germanes, and none is of Mo, W, Ru, Rh or Ir, nor of an exchange between centres, a silylation, an addition to an oxo or a transfer of O. The second reactant is a small molecule that stands for one site of a surface, and its other groups only cap the bonds that would go on into the solid. It's free in the gas, so it lacks the solid's stiffness, crowding and neighbouring sites, and a cap that bends round and binds can set a value or a trend. Each molecule is taken as a monomer, though some dimerise, as many of Al's do. No site's model was checked against a measurement on a surface. So a small difference between two sites may be chance."], "members": [{"member": "a phenolic hydroxyl (an oxidised carbon mask, or a resist, as C6H5OH), at its H–OC6H5: Ru(EtCp)(dmpd) + C6H5OH → Ru(OC6H5)(EtCp) + Hdmpd (dmpd is 2,4-dimethylpentadienyl, C7H11) (EtCp is ethylcyclopentadienyl, C7H9)", "note": "Its own record has doubts.", "ωB97M-V": 68.3, "PW6B95-D3(BJ)": 68.6, "PBE0-D3(BJ)": 59.9, "r²SCAN-D4": 41.6}, {"member": "a silanol on nitride (silicon nitride, as Si(OH)(NH2)3), at its H–OSi(NH2)3: Ru(EtCp)(dmpd) + Si(OH)(NH2)3 → Ru(OSi(NH2)3)(EtCp) + Hdmpd (dmpd is 2,4-dimethylpentadienyl, C7H11) (EtCp is ethylcyclopentadienyl, C7H9)", "note": "Its own record has doubts.", "ωB97M-V": 78.8, "PW6B95-D3(BJ)": 75.4, "PBE0-D3(BJ)": 68.7, "r²SCAN-D4": 51.6}, {"member": "a silanol, in a model with no Si–H (silica, as Si(OH)4), at its H–OSi(OH)3: Ru(EtCp)(dmpd) + Si(OH)4 → Ru(OSi(OH)3)(EtCp) + Hdmpd (dmpd is 2,4-dimethylpentadienyl, C7H11) (EtCp is ethylcyclopentadienyl, C7H9)", "note": "Its own record has doubts.", "ωB97M-V": 68.1, "PW6B95-D3(BJ)": 65.4, "PBE0-D3(BJ)": 59.3, "r²SCAN-D4": 40.6}, {"member": "an amino group (silicon nitride, as Si(NH2)4), at its H–NHSi(NH2)3: Ru(EtCp)(dmpd) + Si(NH2)4 → Ru(NHSi(NH2)3)(EtCp) + Hdmpd (dmpd is 2,4-dimethylpentadienyl, C7H11) (EtCp is ethylcyclopentadienyl, C7H9)", "ωB97M-V": 107.0, "PW6B95-D3(BJ)": 99.7, "PBE0-D3(BJ)": 86.5, "r²SCAN-D4": 73.0}, {"member": "an amino group (silicon nitride, as Si(NH2)4), at its Si–NH2: Ru(EtCp)(dmpd) + Si(NH2)4 → Ru(EtCp)(NH2) + Si(NH2)3(CH(C(CH2)(CH3))2) (dmpd is 2,4-dimethylpentadienyl, C7H11) (EtCp is ethylcyclopentadienyl, C7H9)", "note": "The highest saddle is also held by another of the model's groups (Ru–N 2.15 Å, order 0.46). Unless that is a neighbouring group of the site itself, a surface may not offer it, so the saddle may lie too low.", "ωB97M-V": 204.5, "PW6B95-D3(BJ)": 203.2, "PBE0-D3(BJ)": 208.1, "r²SCAN-D4": 220.5}], "agreement": {"margin": 4.0, "all methods": {"on_each_member's_sign": {"agree": 5, "disagree": 0}, "on_each_pair's_order": {"agree": 9, "disagree": 0, "too_close_to_tell": 1}}, "PW6B95-D3(BJ) against ωB97M-V": {"on_each_member's_sign": {"agree": 5, "disagree": 0}, "on_each_pair's_order": {"agree": 9, "disagree": 0, "too_close_to_tell": 1}, "mean_difference": -2.88, "mean_absolute_difference_as_percent_of_the_mean_size": 2.8, "mean_absolute_difference_in_changes_between_members_as_percent_of_their_mean_size": 5.6}, "PBE0-D3(BJ) against ωB97M-V": {"on_each_member's_sign": {"agree": 5, "disagree": 0}, "on_each_pair's_order": {"agree": 9, "disagree": 0, "too_close_to_tell": 1}, "mean_difference": -8.84, "mean_absolute_difference_as_percent_of_the_mean_size": 9.8, "mean_absolute_difference_in_changes_between_members_as_percent_of_their_mean_size": 16.0}, "r²SCAN-D4 against ωB97M-V": {"on_each_member's_sign": {"agree": 5, "disagree": 0}, "on_each_pair's_order": {"agree": 9, "disagree": 0, "too_close_to_tell": 1}, "mean_difference": -19.9, "mean_absolute_difference_as_percent_of_the_mean_size": 24.9, "mean_absolute_difference_in_changes_between_members_as_percent_of_their_mean_size": 32.4}}}]}